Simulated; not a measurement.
{"material": "P-3m1 SiTe₂(10-10) on F-43m ZnSe(110)", "family": "metals on semiconductors and insulators", "design": {"substrate": "ZnSe", "film": "SiTe2", "fit": 1}, "method": "One abrupt interface between two stoichiometric slabs in vacuum, at 0 K, with the film strained to the substrate. Indices are on the axes of each space group's standard setting. Each crystal was relaxed beforehand in r²SCAN+rVV10 in VASP. The learned potential PET-MAD ranked its faces and endings, and with D3 chose the arrangement, and but for magnetic metals and some other magnets set the film's thinning and inner displacements and each slab's far face, which DFT holds as they are. r²SCAN+rVV10 in our DFT code (PAW, 480 eV, dipole correction) relaxed up to 6 Å on each side of the interface, and the same atoms of each slab alone, for up to three pairs of endings. The values are those of the pair with the highest work of separation less the cost of its two cuts, which is the potential's less what the bare slabs gain in DFT. That pair's bare substrate is then looked up in a table, made once beforehand, of the slabs that this library's calculations relaxed for the same cut of that face. The lowest in the same cell and on the same k-mesh is taken, unless one on another mesh, or in a smaller cell that tiles this one, is clearly lower. Any with more paired anions is passed over. Here that gives none that is over 0.05 J/m² lower than the search's own. The bare film is the search's own, and may not be its lowest. The film is then joined to the relaxed bare substrate again, as it is wherever under 0.5 J/m² of work is left. On that build the new cell ends 0.18 J/m² below the first, so it's reported, and its positions from the learned potential are that placing's. The single points of both bare slabs are then that build's too, as are the bulk runs that line the slabs up. HSE06's edges are from an earlier build, and keep the places that they have there against the middle of r²SCAN+rVV10's gap. Band edges are those of the unstrained bulk crystals in HSE06, plus any spin–orbit shift, lined up by the atoms' potentials in each slab's middle, and followed to the interface along any field there. The spin–orbit shifts of ZnSe are from r²SCAN in VASP.", "check_against_measurements": {"summary": "The barriers were compared with published measurements on 249 pairs, whatever face was measured and with a pair's two barriers related by its measured gap, and were 0.45 eV off for electrons and 0.53 for holes (root mean square), with the largest misses on wide gaps. Their differences between two substrates under one metal beat predicting none, though for electrons only narrowly without the gaps of over 5 eV, but those between two metals on one substrate didn't: they were 0.44 eV off against 0.38, though 70% of those measured at 0.2 eV or more had the right sign. The works were compared with those of 62 pairs, mostly from liquid drops on ceramics or glass and then raised by 28% (the median by which the solid metals' calculated surface energies exceed their liquids' measured surface tensions), and were 0.76 J/m² too high on average, most of all on nitrides, SiC and diamond, and their differences were worse than predicting none (1.04 against 0.54 J/m²). The dipole is unchecked. Where two metals' barriers were calculated to differ by 0.65 eV or more, the measured difference was typically a third of that, so a ranking of metals is the calculation's, and may not hold in real contacts. The 25 electron barriers that were calculated at 0.6 eV or less, with 1.5 eV or more for holes, were 0.5 eV too low on average. About a fifth of the library was added after this comparison: most of its magnets, ordered alloys and semimetals, every crystal of over 24 atoms, and those with Pr, Nd or a noble gas. Eleven electron barriers with those metals, seven of them Cr's, were then 0.77 eV off, or 0.43 without Cr on BN, which was 2.2 eV too low. Three more were stopped unfinished.", "properties": {"electron barrier": {"bar": "missed, with an error in a change of substrate of 0.63 eV, against a bar of 0.40 and 1.31 for predicting no change", "least_change_taken_as_resolved": "0.65 eV"}, "hole barrier": {"bar": "missed, with an error in a change of substrate of 0.80 eV, against a bar of 0.40 and 1.71 for predicting no change", "least_change_taken_as_resolved": "0.8 eV"}}, "failed": {"a barrier's change between two metals on one substrate": "an error of 0.44 eV, against a bar of 0.40 and 0.38 for predicting no change", "work of separation": "an error in a change of 1.04 J/m², against a bar of 0.45 and 0.54 for predicting no change"}}, "known_limit": "Against measurements of liquid metals on crystals with a gap, this method's works of separation did worse than predicting no change. They are those of ideal, clean faces, and can be many times the measured ones, above all on diamond, SiC and nitrides. Our DFT code often warns that a k-mesh, which is shifted off Γ, lacks the crystal's symmetry. For 107 bulk crystals with that warning, the HSE06 gaps were within 0.1 eV of VASP's. Its effect on the slabs is untested.", "warnings": ["Nothing tests how far the two crystals would react in time, or whether this interface could be grown. Other faces, endings or oxygen contents can give very different values."], "caution": "Some of these results are doubtful; see the notes after them.", "substrate": {"formula": "ZnSe", "space_group": "F-43m", "lattice_lengths_A": [5.645, 5.645, 5.645], "face": "(110)", "cells_in_the_ending": 1, "outer_planes_before_relaxing": "ZnSe, ZnSe at 2.0 Å", "on_the_relaxed_bare_face": "each element's outermost atom lies at a depth of 0.0 Å for Se and 0.6 Å for Zn", "hse06_gap_eV": 2.34, "r2scan_rvv10_gap_without_spin_orbit_coupling_eV": 1.88, "spin_orbit_coupling_included": true, "bare_ionisation_energy_eV": 6.17, "bare_electron_affinity_eV": 3.83}, "film": {"formula": "SiTe2", "space_group": "P-3m1", "lattice_lengths_A": [3.786, 3.786, 6.783], "face": "(10-10)", "cells_in_the_ending": 1, "outer_planes_before_relaxing": "Te, Si at 1.1 Å, Te at 2.2 Å", "on_the_relaxed_bare_face": "each element's outermost atom lies at a depth of 0.0 Å for Te and 1.5 Å for Si", "note": "The lattice lengths are the unstrained crystal's, and the bare levels the strained film's.", "bare_work_function_eV": 4.38}, "fit": "5 cells of SiTe₂(10-10) on 6 of ZnSe(110), with [0001] along [1-1-2], in 135.2 Å² and 180 atoms; the film is strained by +3.3% and +1.9% in the plane and −1.8% along its normal", "values": {"electron_barrier_eV": 0.62, "hole_barrier_eV": 1.72, "work_of_separation_J_per_m2": 0.13, "shortest_distance_across_A": 3.56, "interface_dipole_eV": -0.07}, "standard_errors": {}, "definitions": {"electron_barrier_eV": "The substrate's conduction edge less the Fermi level.", "hole_barrier_eV": "The Fermi level less the substrate's valence edge.", "work_of_separation_J_per_m2": "The energy to part the interface into two relaxed slabs, with the film still strained.", "shortest_distance_across_A": "The shortest distance between an atom of the substrate and one of the film.", "interface_dipole_eV": "How far joining raises the film's levels against the substrate's, from where a common vacuum level puts them."}, "search": ["the learned potential PET-MAD, with D3's dispersion, relaxed 32 placings, and has a work of separation of −0.04 J/m² for the first joined cell, against its own bare slabs", "ZnSe ends, before relaxing and in one cell of its face, in ZnSe, ZnSe at 2.0 Å", "SiTe₂ ends, before relaxing and in one cell of its face, in Te, Si at 1.1 Å, Te at 2.2 Å"], "other_endings": [], "bonding": "shortest distance across 3.56 Å (Te–Se, the film's atom first); contacts within 1.17 times their covalent radii and 0.7 Å of both atoms' shortest: none", "structure": {"cell_A": [[3.991, 5.645, 0.0], [-15.966, 11.289, 0.0], [0.0, 0.0, 48.0]], "symbols": "Zn Se Zn Se Zn Se Zn Se Zn Se Zn Se Zn Se Zn Se Zn Se Zn Se Zn Se Zn Se Zn Se Zn Se Zn Se Zn Se Zn Se Zn Se Zn Se Zn Se Zn Se Zn Se Zn Se Zn Se Zn Se Zn Se Zn Se Zn Se Zn Se Zn Se Zn Se Zn Se Zn Se Zn Se Zn Se Zn Se Zn Se Zn Se Zn Se Zn Se Zn Se Zn Se Zn Se Zn Se Zn Se Zn Se Zn Se Zn Se Zn Se Zn Se Zn Se Zn Se Zn Se Zn Se Zn Se Zn Se Zn Se Zn Se Zn Se Zn Se Te Si Te Te Si Te Te Si Te Te Si Te Te Si Te Te Si Te Te Si Te Te Si Te Te Si Te Te Si Te Te Si Te Te Si Te Te Si Te Te Si Te Te Si Te Te Si Te Te Si Te Te Si Te Te Si Te Te Si Te", "substrate_atoms": 120, "positions_from_the_learned_potential_A": [[-9.98, 14.53, 7.22], [-11.98, 10.0, 6.59], [-11.97, 11.28, 8.66], [-9.98, 12.7, 8.76], [-9.98, 14.12, 10.76], [-11.97, 15.54, 10.71], [-11.97, 11.29, 12.73], [-9.98, 12.7, 12.73], [-9.98, 14.11, 14.72], [-11.97, 15.52, 14.72], [-11.97, 11.29, 16.72], [-9.98, 12.7, 16.72], [-9.98, 14.11, 18.71], [-11.97, 15.52, 18.71], [-11.97, 11.3, 20.68], [-9.98, 12.72, 20.73], [-9.98, 14.1, 22.78], [-11.97, 15.52, 22.68], [-11.97, 11.7, 24.21], [-9.98, 12.83, 24.85], [-5.99, 8.88, 7.22], [-3.99, 10.0, 6.59], [-3.99, 11.28, 8.66], [-5.99, 7.05, 8.76], [-5.99, 8.48, 10.76], [-7.98, 9.9, 10.71], [-7.98, 5.64, 12.73], [-5.99, 7.06, 12.73], [-5.99, 8.47, 14.72], [-7.98, 9.88, 14.72], [-7.98, 5.64, 16.72], [-5.99, 7.06, 16.72], [-5.99, 8.47, 18.71], [-7.98, 9.88, 18.71], [-7.98, 5.66, 20.68], [-5.99, 7.07, 20.73], [-5.99, 8.46, 22.78], [-7.98, 9.88, 22.68], [-7.98, 6.06, 24.21], [-5.99, 7.18, 24.85], [-9.98, 8.88, 7.22], [-7.99, 10.0, 6.59], [-7.98, 11.28, 8.66], [-5.99, 12.7, 8.76], [-9.98, 8.48, 10.76], [-11.97, 9.9, 10.71], [-7.98, 11.29, 12.73], [-5.99, 12.7, 12.73], [-9.98, 8.47, 14.72], [-11.97, 9.88, 14.72], [-7.98, 11.29, 16.72], [-5.99, 12.7, 16.72], [-9.98, 8.47, 18.71], [-11.97, 9.88, 18.71], [-7.98, 11.3, 20.68], [-9.98, 7.07, 20.73], [-9.98, 8.46, 22.78], [-11.97, 9.88, 22.68], [-7.98, 11.7, 24.21], [-9.98, 7.18, 24.85], [-2.0, 8.88, 7.22], [-3.99, 4.36, 6.59], [-3.99, 5.63, 8.66], [-2.0, 7.05, 8.76], [-1.99, 8.48, 10.76], [-3.99, 9.9, 10.71], [-3.99, 5.64, 12.73], [-2.0, 7.06, 12.73], [-2.0, 8.47, 14.72], [-3.99, 9.88, 14.72], [-3.99, 5.64, 16.72], [-2.0, 7.06, 16.72], [-2.0, 8.47, 18.71], [-3.99, 9.88, 18.71], [-3.99, 5.66, 20.68], [-1.99, 7.07, 20.73], [-1.99, 8.46, 22.78], [-3.99, 9.88, 22.68], [-3.99, 6.06, 24.21], [-1.99, 7.18, 24.85], [1.99, 3.24, 7.22], [-11.98, 15.65, 6.59], [-11.97, 16.92, 8.66], [-13.97, 12.7, 8.76], [2.0, 2.83, 10.76], [0.0, 4.25, 10.71], [0.0, 0.0, 12.73], [-13.97, 12.7, 12.73], [2.0, 2.82, 14.72], [-0.0, 4.23, 14.72], [0.0, 0.0, 16.72], [-13.97, 12.7, 16.72], [2.0, 2.82, 18.71], [-0.0, 4.23, 18.71], [0.0, 0.01, 20.68], [-13.97, 12.72, 20.73], [-13.97, 14.1, 22.78], [0.0, 4.23, 22.68], [0.0, 0.42, 24.21], [-13.97, 12.83, 24.85], [-2.0, 3.24, 7.22], [-0.0, 4.36, 6.59], [0.0, 5.63, 8.66], [2.0, 7.05, 8.76], [-1.99, 2.83, 10.76], [-3.99, 4.25, 10.71], [0.0, 5.64, 12.73], [-2.0, 1.41, 12.73], [-2.0, 2.82, 14.72], [-3.99, 4.23, 14.72], [0.0, 5.64, 16.72], [2.0, 7.06, 16.72], [-2.0, 2.82, 18.71], [-3.99, 4.23, 18.71], [0.0, 5.66, 20.68], [-1.99, 1.43, 20.73], [-1.99, 2.81, 22.78], [-3.99, 4.23, 22.68], [0.0, 6.06, 24.21], [-1.99, 1.54, 24.85], [-4.76, 9.0, 41.41], [-6.03, 10.6, 39.88], [-11.81, 9.17, 39.08], [-6.71, 9.65, 37.57], [-5.32, 11.58, 36.87], [-10.44, 7.72, 35.39], [-6.67, 9.57, 34.3], [-7.95, 11.15, 32.73], [-9.74, 15.32, 31.93], [-8.66, 10.19, 30.52], [-7.24, 12.11, 29.71], [-8.5, 13.72, 28.19], [-7.95, 11.26, 41.41], [-9.22, 12.85, 39.88], [-15.0, 11.43, 39.08], [-9.9, 11.91, 37.57], [-8.51, 13.83, 36.87], [-13.63, 9.98, 35.39], [-9.86, 11.83, 34.3], [-11.14, 13.41, 32.73], [3.04, 6.29, 31.93], [-11.85, 12.45, 30.52], [-10.44, 14.37, 29.71], [-11.7, 15.98, 28.19], [-11.14, 13.52, 41.41], [-12.41, 15.11, 39.88], [-2.23, 2.4, 39.08], [-13.09, 14.16, 37.57], [-11.7, 16.09, 36.87], [-0.86, 0.95, 35.39], [-13.06, 14.09, 34.3], [1.63, 4.38, 32.73], [-0.16, 8.55, 31.93], [0.92, 3.42, 30.52], [2.33, 5.33, 29.71], [1.08, 6.94, 28.2], [1.63, 4.49, 41.41], [0.36, 6.08, 39.88], [-5.42, 4.66, 39.08], [-0.32, 5.13, 37.57], [1.07, 7.06, 36.87], [-4.05, 3.21, 35.39], [-0.28, 5.06, 34.3], [-1.56, 6.63, 32.73], [-3.35, 10.81, 31.93], [-2.27, 5.67, 30.52], [-0.86, 7.59, 29.71], [-2.12, 9.2, 28.19], [-1.57, 6.74, 41.41], [-2.83, 8.34, 39.88], [-8.62, 6.92, 39.08], [-3.51, 7.39, 37.57], [-2.12, 9.32, 36.87], [-7.24, 5.46, 35.39], [-3.48, 7.32, 34.3], [-4.76, 8.89, 32.73], [-6.54, 13.07, 31.93], [-5.47, 7.93, 30.52], [-4.05, 9.85, 29.71], [-5.31, 11.46, 28.19]], "relaxed_positions_A": [[-9.98, 14.53, 7.22], [-11.98, 10.0, 6.59], [-11.97, 11.28, 8.66], [-9.98, 12.7, 8.76], [-9.98, 14.12, 10.76], [-11.97, 15.54, 10.71], [-11.97, 11.29, 12.73], [-9.98, 12.7, 12.73], [-9.98, 14.11, 14.72], [-11.97, 15.52, 14.72], [-11.97, 11.29, 16.72], [-9.98, 12.7, 16.72], [-9.98, 14.11, 18.71], [-11.97, 15.52, 18.71], [-11.98, 11.31, 20.68], [-9.98, 12.72, 20.72], [-9.99, 14.09, 22.78], [-11.97, 15.51, 22.67], [-11.99, 11.7, 24.22], [-10.0, 12.82, 24.85], [-5.99, 8.88, 7.22], [-3.99, 10.0, 6.59], [-3.99, 11.28, 8.66], [-5.99, 7.05, 8.76], [-5.99, 8.48, 10.76], [-7.98, 9.9, 10.71], [-7.98, 5.64, 12.73], [-5.99, 7.06, 12.73], [-5.99, 8.47, 14.72], [-7.98, 9.88, 14.72], [-7.98, 5.64, 16.72], [-5.99, 7.06, 16.72], [-5.99, 8.47, 18.71], [-7.98, 9.88, 18.71], [-7.98, 5.65, 20.69], [-5.99, 7.08, 20.74], [-5.99, 8.45, 22.82], [-7.98, 9.88, 22.69], [-7.99, 6.06, 24.25], [-5.99, 7.17, 24.9], [-9.98, 8.88, 7.22], [-7.99, 10.0, 6.59], [-7.98, 11.28, 8.66], [-5.99, 12.7, 8.76], [-9.98, 8.48, 10.76], [-11.97, 9.9, 10.71], [-7.98, 11.29, 12.73], [-5.99, 12.7, 12.73], [-9.98, 8.47, 14.72], [-11.97, 9.88, 14.72], [-7.98, 11.29, 16.72], [-5.99, 12.7, 16.72], [-9.98, 8.47, 18.71], [-11.97, 9.88, 18.71], [-7.98, 11.3, 20.69], [-9.97, 7.08, 20.73], [-9.98, 8.47, 22.78], [-11.99, 9.88, 22.67], [-7.99, 11.71, 24.23], [-9.99, 7.2, 24.84], [-2.0, 8.88, 7.22], [-3.99, 4.36, 6.59], [-3.99, 5.63, 8.66], [-2.0, 7.05, 8.76], [-1.99, 8.48, 10.76], [-3.99, 9.9, 10.71], [-3.99, 5.64, 12.73], [-2.0, 7.06, 12.73], [-2.0, 8.47, 14.72], [-3.99, 9.88, 14.72], [-3.99, 5.64, 16.72], [-2.0, 7.06, 16.72], [-2.0, 8.47, 18.71], [-3.99, 9.88, 18.71], [-3.99, 5.66, 20.69], [-2.0, 7.08, 20.73], [-2.0, 8.45, 22.8], [-3.99, 9.88, 22.7], [-3.99, 6.05, 24.24], [-1.98, 7.16, 24.86], [1.99, 3.24, 7.22], [-11.98, 15.65, 6.59], [-11.97, 16.92, 8.66], [-13.97, 12.7, 8.76], [2.0, 2.83, 10.76], [0.0, 4.25, 10.71], [0.0, 0.0, 12.73], [-13.97, 12.7, 12.73], [2.0, 2.82, 14.72], [0.0, 4.23, 14.72], [0.0, 0.0, 16.72], [-13.97, 12.7, 16.72], [2.0, 2.82, 18.71], [0.0, 4.23, 18.71], [0.0, 0.01, 20.69], [-13.97, 12.73, 20.74], [-13.97, 14.09, 22.81], [0.01, 4.23, 22.67], [0.03, 0.39, 24.23], [-13.97, 12.82, 24.89], [-2.0, 3.24, 7.22], [-0.0, 4.36, 6.59], [0.0, 5.63, 8.66], [2.0, 7.05, 8.76], [-1.99, 2.83, 10.76], [-3.99, 4.25, 10.71], [0.0, 5.64, 12.73], [-2.0, 1.41, 12.73], [-2.0, 2.82, 14.72], [-3.99, 4.23, 14.72], [0.0, 5.64, 16.72], [2.0, 7.06, 16.72], [-2.0, 2.82, 18.71], [-3.99, 4.23, 18.71], [0.0, 5.66, 20.68], [-1.99, 1.43, 20.71], [-1.98, 2.82, 22.76], [-3.99, 4.23, 22.68], [0.01, 6.05, 24.22], [-1.97, 1.54, 24.8], [-4.81, 8.94, 41.39], [-6.08, 10.53, 39.86], [-11.86, 9.11, 39.05], [-6.76, 9.59, 37.55], [-5.37, 11.51, 36.85], [-10.49, 7.66, 35.36], [-6.72, 9.51, 34.27], [-7.96, 11.13, 32.72], [-9.73, 15.3, 31.94], [-8.66, 10.23, 30.48], [-7.21, 12.14, 29.71], [-8.44, 13.78, 28.21], [-8.0, 11.2, 41.39], [-9.27, 12.79, 39.86], [-15.05, 11.37, 39.05], [-9.95, 11.84, 37.55], [-8.56, 13.77, 36.85], [-13.68, 9.92, 35.36], [-9.91, 11.77, 34.27], [-11.17, 13.38, 32.71], [3.04, 6.26, 31.94], [-11.87, 12.47, 30.47], [-10.42, 14.38, 29.69], [-11.68, 16.0, 28.18], [-11.19, 13.45, 41.39], [-12.46, 15.05, 39.86], [-2.28, 2.34, 39.05], [-13.14, 14.1, 37.55], [-11.75, 16.03, 36.85], [-0.91, 0.88, 35.36], [-13.1, 14.03, 34.27], [1.6, 4.35, 32.71], [-0.16, 8.52, 31.96], [0.89, 3.42, 30.49], [2.33, 5.33, 29.7], [1.07, 6.96, 28.22], [1.58, 4.42, 41.39], [0.31, 6.02, 39.86], [-5.47, 4.6, 39.05], [-0.37, 5.07, 37.55], [1.02, 7.0, 36.85], [-4.1, 3.14, 35.36], [-0.33, 5.0, 34.27], [-1.59, 6.6, 32.72], [-3.34, 10.78, 31.97], [-2.32, 5.68, 30.49], [-0.87, 7.6, 29.72], [-2.1, 9.24, 28.21], [-1.62, 6.68, 41.39], [-2.88, 8.28, 39.86], [-8.67, 6.85, 39.05], [-3.56, 7.33, 37.55], [-2.17, 9.26, 36.85], [-7.29, 5.4, 35.36], [-3.53, 7.25, 34.27], [-4.78, 8.87, 32.72], [-6.52, 13.04, 31.96], [-5.49, 7.96, 30.49], [-4.03, 9.86, 29.73], [-5.25, 11.5, 28.22]], "largest_force_eV_per_A": 0.04}, "notes_on_the_results": {"warnings": ["The joined cell has rearranged, moving an atom of Te in SiTe₂ by 2.2 Å, and another search could end elsewhere.", "Alone, the slab of SiTe₂ has rearranged, moving an atom of Te by 2.2 Å, much as in the joined cell. Its bare levels are that slab's, and the work is measured against it.", "In the joined cell, through much of the slab of SiTe₂, some distances between neighbours have changed by about 0.6 Å beyond any strain, so it may no longer have the structure that is named.", "The comparison with measurements had each search's own bare slabs and joined cell, so it doesn't test a work that is found this way."]}, "run_times": ["structure search with the learned potential PET-MAD and D3 (180 atoms): 687 s on 16 vCPUs (AMD EPYC).", "r²SCAN+rVV10 potentials and edges of a bulk crystal in our DFT code (2 atoms): 5 s on 16 vCPUs (Intel Xeon).", "HSE06 band edges of a bulk crystal in our DFT code (2 atoms): 6 s on 16 vCPUs (AMD EPYC).", "r²SCAN+rVV10 relaxation of a slab in our DFT code, 3 runs (60 to 180 atoms): 59 to 2,840 s each on 16 vCPUs (AMD EPYC, Intel Xeon).", "r²SCAN+rVV10 single point of a slab in our DFT code (180 atoms): 309 s on 60 vCPUs (AMD EPYC).", "r²SCAN+rVV10 single point of a slab in our DFT code, 2 runs (60 to 120 atoms): 90 to 130 s each on 16 vCPUs (AMD EPYC, Intel Xeon).", "r²SCAN+rVV10 single point of a slab in our DFT code, 2 runs (180 atoms): 537 to 660 s each on 32 vCPUs (Intel Xeon).", "r²SCAN+rVV10 single point of a slab in our DFT code (120 atoms): 205 s on 16 vCPUs (Intel Xeon).", "r²SCAN+rVV10 single point of a slab in our DFT code (60 atoms): 401 s on 8 vCPUs (Intel Xeon).", "potentials and band edges of a bulk crystal in our DFT code, in r²SCAN+rVV10 (2 atoms): 6 s on 16 vCPUs (AMD EPYC).", "search of a film's placings with the learned potential PET-MAD and D3 (180 atoms): 67 s on 16 vCPUs (Intel Xeon).", "r²SCAN+rVV10 relaxation of a slab in our DFT code (180 atoms): 460 s on 32 vCPUs (Intel Xeon).", "HSE06 band edges of ZnSe, at listed points and over the zone, in our DFT code (2 atoms): 10 s on 16 vCPUs (Intel Xeon)."]}